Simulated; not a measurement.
{"formula": "Ba2AuP3", "space_group": "P2_1/c", "property": "orbital make-up of the electronic states", "method": {"name": "r²SCAN+rVV10, with Löwdin's projections of the states", "program": "our DFT code", "known_error": "In our tests on 61 crystals, our DFT code and VASP agreed within 0.05 eV on a centre and 1 point on a share nine times in ten, but another choice of orbitals often changes a share by 10 to 60% of itself, and typically moves a centre by 0.1 eV, or by 0.3 for an early metal's d and 0.7 for a metal's p."}, "notes": ["Our DFT code projects the states on free atoms' orbitals, made orthogonal by Löwdin's method, and our own script averages over energy, so counts and shares are approximate.", "A shell's centre is the mean energy of the middle 80% of its filled states, over all its element's atoms, and its marks are the means around their 10% and 90% points. Its count includes its share of the bonds, so a formally empty shell has one too.", "Energies are from the valence-band top, and states are counted down to −12 eV, or −17 for Ba 5p and P 3p. A shell may have gaps between its marks, so its centre is a mean and needn't be a level. Weight in a distant band can pull a mark far out, and the centre too.", "The shares of the highest filled and the lowest empty state are means over any states that are degenerate with them. Those within 0.3 eV can differ, since a flatter band nearby can outweigh that state.", "The rest of the states lies in shells that aren't named, such as most elements' outer s, or in no orbital, as between the atoms. Most metals' empty p shells aren't projected on, so their neighbours' counts and shares take in part of that weight.", "The empty d shell of Ba is projected on for the shares, and not for the counts.", "The d shell of Ba is wide enough to take in part of the neighbours' states, so its weight in the filled states can be too high.", "These states are calculated without spin–orbit coupling, which would split Au 5d and Ba 5p."], "caution": "The crystal's structure or ground state is in some doubt; see the notes after the results.", "values": {"filled_shells": {"Ba 5p": {"electrons_per_atom": 6.0, "centre_eV": -13.66, "lower_mark_eV": -14.2, "upper_mark_eV": -12.6}, "Au 5d": {"electrons_per_atom": 9.6, "centre_eV": -5.19, "lower_mark_eV": -6.5, "upper_mark_eV": -3.5}, "P 3p": {"electrons_per_atom": 4.1, "centre_eV": -3.33, "lower_mark_eV": -8.1, "upper_mark_eV": -0.8}}, "shares_within_0.3_eV_of_the_valence_band_top_percent": {"P 3p": 66, "Ba 5d": 21, "Au 5d": 5, "the rest": 8}, "shares_within_0.3_eV_of_the_conduction_band_bottom_percent": {"Ba 5d": 60, "P 3p": 17, "Au 5d": 2, "the rest": 21}, "shares_of_the_highest_filled_state_percent": {"P 3p": 67, "Au 5d": 10, "Ba 5d": 8, "the rest": 16}, "shares_of_the_lowest_empty_state_percent": {"Ba 5d": 56, "P 3p": 18, "Au 5d": 3, "the rest": 23}}, "structure": {"cell": {"a": 6.516, "b": 7.207, "c": 13.066, "beta": 91.95}, "sites": [["Ba", "4e", 0.1238, 0.2342, 0.1706], ["Ba", "4e", 0.3363, 0.7416, 0.0598], ["Au", "4e", 0.3712, 0.5859, 0.3139], ["P", "4e", 0.1791, 0.1238, 0.9216], ["P", "4e", 0.1664, 0.073, 0.3982], ["P", "4e", 0.409, 0.5791, 0.8106]], "relaxed_in": "r²SCAN+rVV10", "starting_structure": "a guess, made by putting other elements into another crystal's structure, and relaxing or resizing it with learned potentials"}, "ground_state": {"method": "r²SCAN+rVV10", "program": "our DFT code", "energy_above_hull_meV_per_atom": 0, "magnetic_order": "none"}, "notes_on_the_results": {"notes": ["The highest energy at which Ba 5p holds most of the states is −13.31 eV, and the next band begins 0.25 eV above that.", "The remaining notes are on the crystal's structure and ground state.", "At its size, the gap in r²SCAN+rVV10 is typically 20 to 40% too narrow, by our tests, and can be under half the real one."]}, "run_times": {"this_property": ["Our DFT code, r²SCAN+rVV10 single point with density of states, 2 runs (24 atoms, 60 k-points, 360-point k-mesh for the density of states): 86 to 93 s each on 16 vCPUs (AMD EPYC).", "Of these, the runs added for the analysis of the shells (methods run: r²SCAN+rVV10) used 25 vCPU-minutes.", "Of these, the runs added for the analysis of the band edges (methods run: r²SCAN+rVV10) used 23 vCPU-minutes.", "A calculation may also rest on runs that weren't added for it."]}}